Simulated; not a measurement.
{"property": "migration barrier, by several methods", "host": "AlAs", "host_structure": "zinc-blende", "defect": "interstitial Ni", "charge": 0, "unpaired_electrons": 0, "definition": "The highest point of the lowest path that was found on which the guest can travel without end in at least one direction, counted from the defect's lowest form (a form is a relaxed local minimum), at a fixed charge and spin. As for diffusion in equilibrium, the path needn't pass through that form, though a guest that starts there has to get out of it first. The guest may take a host atom's site while that atom stays beside it (within 3.3 Å for the lowest form, unless the path has a lower one, and about 4.7 Å on the way, or 0.3 Å more in the larger cell). It leaves out the energy to form the defect, and any trapping at others. That path is r²SCAN's, for travel in all three dimensions. A rough first look in r²SCAN tried the charges +2, +1 and 0. This one was taken as the lowest of those over part of the gap. It needn't be the stable one at a given Fermi level.", "in_every_method": "The structures are r²SCAN's, in fixed supercells on the host's r²SCAN lattice, and the other methods' values are at those. A method shares the doubts of those that it builds on. There is no zero-point, thermal or spin–orbit term, and the two functionals have no added dispersion term. The values are for supercells with no spin polarisation, and a state with opposite moments on two parts of the defect can be lower.", "check_against_measurements": "The measured barriers were of guests and vacancies, mostly in silicon, all under 2.1 eV, and none of a halogen. RPA+ and CCSD(T) came no nearer than r²SCAN. The search can miss a lower form or path, which no later method would mend, and a measured barrier can include trapping or be along a harder direction.", "methods": [{"method": "r²SCAN", "program": "dft", "how": "Plane-wave PAW DFT, on the host's r²SCAN lattice, with the supercell fixed and all atoms free. Forms were relaxed from many starts and joined by climbing-image elastic bands, in r²SCAN at 420 eV, in 64 sites with 2×2×2 k-points. The search then went on from its low forms and hops in 216 sites with one mean-value k-point. In all it took 50 relaxations and 17 bands in r²SCAN. r²SCAN's barrier is from single points on the deciding structures, at 520 eV with 2×2×2 k-points. Those runs were made earlier, and aren't among the times below.", "known_error": "It missed 20 measured barriers in covalent semiconductors by 0.11 eV on average (at worst 0.75 too low).", "barrier_eV": 0.56}, {"method": "HSE06", "program": "dft", "how": "r²SCAN's value, plus the change from r²SCAN to HSE06 in self-consistent single points, in 64 sites at 520 eV with 2×2×2 k-points.", "known_error": "It missed 20 measured barriers in covalent semiconductors by 0.14 eV on average (at worst 0.76 too low).", "barrier_eV": 0.48}, {"method": "RPA+ on r²SCAN's orbitals", "program": "dft", "how": "r²SCAN's value, plus the change from r²SCAN to exact exchange with random-phase correlation and a local short-range correction, evaluated once on r²SCAN's orbitals. That is for the whole cell of 64 sites at 500 eV, without the cores' correlation, at the one k-point (½, ½, 0).", "known_error": "It missed 19 measured barriers in covalent semiconductors by 0.11 eV on average (at worst 0.78 too low). Another k-point moved its change by up to 0.24 eV in a test with a small gap, and by 0.03 or less in four others.", "barrier_eV": 0.57, "each_run_with_its_scf": ["14.9 minutes on 32 vCPUs, with 19 GiB", "14.6 minutes on 32 vCPUs, with 19 GiB"]}, {"method": "RPA+ on HSE06's orbitals", "program": "dft", "how": "HSE06's value, plus the change from HSE06 to exact exchange with random-phase correlation and a local short-range correction, evaluated once on HSE06's orbitals. That is for the whole cell of 64 sites at 500 eV, without the cores' correlation, at the one k-point (½, ½, 0).", "known_error": "It missed 20 measured barriers in covalent semiconductors by 0.11 eV on average (at worst 0.77 too low). Other k-points moved its change by up to 0.05 eV in five hops in Si and Ge.", "barrier_eV": 0.56, "each_run_with_its_scf": ["20.5 minutes on 32 vCPUs, with 26 GiB", "21.4 minutes on 32 vCPUs, with 25 GiB"]}, {"method": "CCSD(T) embedded in RPA+", "program": "dft", "how": "The value in RPA+ on HSE06's orbitals, plus the change when coupled cluster with singles, doubles and perturbative triples replaces it for 72 electrons on and around 1 Ni, 4 Al and 3 As, in the same cell and at the same k-point. It keeps about 8 to 11 virtual natural orbitals for each occupied one, with an MP2 correction for more. The rest of the crystal stays in RPA+.", "known_error": "It missed 20 measured barriers in covalent semiconductors by 0.11 eV on average (at worst 0.73 too low). A larger region or more virtual orbitals moved it by up to 0.03 eV in five simple closed-shell hops.", "doubts": ["Some of these results are doubtful; see the notes after them."], "barrier_eV": 0.83, "each_run_with_its_scf_and_rpa": ["77.1 minutes on 60 vCPUs, with 52 GiB", "96.0 minutes on 60 vCPUs, with 53 GiB"], "notes_on_the_results": {"doubts": ["It changes RPA+ by unusually much, and no larger region or basis confirmed that."]}}], "warnings_in_those_runs": {"correlation_precision": "With these settings, the correlated method runs partly below double precision."}, "structures": {"about": "r²SCAN's places in the smaller cell, in Å, of the atoms near the change, at the minimum and then at the saddle, where like atoms are paired by nearness. The saddle needn't lie beside the minimum, so the arrows needn't show a single hop, and an atom's periodic image may be nearer to the guest than the place that is shown. A star marks CCSD(T)'s region.", "unit_cell_ang": [[5.678, 0.0, 0.0], [0.0, 5.678, 0.0], [0.0, 0.0, 5.678]], "supercell_ang": [[0.0, -11.356, 0.0], [-11.356, 0.0, 0.0], [0.0, 0.0, -11.356]], "atoms": ["Ni* 0.00 0.00 0.00 → 0.92 -0.92 0.60", "Al* -0.48 -2.35 -0.48 → -0.55 -2.39 -0.55", "As* 0.94 -0.92 -1.98 → 0.93 -0.92 -1.91", "As* -1.98 -0.92 0.94 → -1.90 -0.93 0.92", "Al* 2.36 0.49 -0.48 → 2.40 0.56 -0.54", "As* 0.93 1.99 0.94 → 0.95 1.91 0.92", "Al* -0.48 0.49 2.36 → -0.45 0.46 2.35", "Al* 2.34 -2.33 2.34 → 2.31 -2.29 2.35", "As 0.93 -3.77 0.94 → 0.91 -3.74 0.92", "As 3.78 -0.92 0.94 → 3.75 -0.90 0.92", "As 0.93 -0.92 3.79 → 0.93 -0.92 3.84"]}, "run_times": ["r²SCAN single point, in the DFT code, 2 runs (65 atoms): 22 s each on 16 vCPUs (AMD EPYC).", "HSE06 single point, in the DFT code, 2 runs (65 atoms): 146 to 160 s each on 16 vCPUs (AMD EPYC).", "RPA+ single point on r²SCAN's orbitals, in the DFT code, 2 runs (65 atoms): 879 to 897 s each on 32 vCPUs (AMD EPYC).", "RPA+ single point on HSE06's orbitals, in the DFT code, 2 runs (65 atoms): 1,231 to 1,282 s each on 32 vCPUs (AMD EPYC).", "CCSD(T) within RPA+ single point on HSE06's orbitals, in the DFT code, with no result, 2 runs (65 atoms): 1,482 to 2,019 s each on 32 vCPUs (AMD EPYC).", "CCSD(T) within RPA+ single point on HSE06's orbitals, in the DFT code, 2 runs (65 atoms): 4,629 to 5,764 s each on 60 vCPUs (Intel Xeon)."]}